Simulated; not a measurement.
{"formula": "CaLaO(BO3)", "space_group": "Pnma", "property": "elastic stiffness", "method": {"name": "r²SCAN, from the stresses under strains of about 1% with the atoms relaxed, at 0 K", "program": "dft", "known_error": "In our tests of r²SCAN on semiconductors and insulators without moments, the bulk modulus was typically 6% from the measured one (167 crystals), and the shear modulus 4%, mostly too high (57)."}, "notes": ["The constants are the independent ones, in Voigt's notation, with x along a and y in the plane of a and b.", "The first three moduli are a polycrystal's, as Hill's means of Reuss's and Voigt's bounds, and they give the sound speeds and the Debye temperature. The hydrostatic bulk modulus is a single crystal's, in the limit of zero pressure. The minimum conductivity is Cahill's estimate of what vibrations alone would carry in the same solid fully disordered, at high temperature, and isn't the crystal's.", "An elastically stable crystal can still have unstable vibrations.", "The remaining notes are on the crystal's structure and ground state.", "The gap in r²SCAN is typically 20 to 30% too narrow, by our tests."], "values": {"bulk_modulus_GPa": 101, "shear_modulus_GPa": 38.9, "young_modulus_GPa": 104, "poisson_ratio": 0.33, "elastically_stable": true, "elastic_constants_GPa": {"C11": 163, "C12": 69.3, "C13": 83.2, "C22": 149, "C23": 61.6, "C33": 175, "C44": 23.8, "C55": 55.7, "C66": 33.4}, "density_g_per_cm3": 4.18, "hydrostatic_bulk_modulus_GPa": 101, "bulk_modulus_bounds_GPa": [101, 102], "shear_modulus_bounds_GPa": [37.1, 40.7], "universal_anisotropy_index": 0.5, "bulk_over_shear_modulus": 2.6, "young_moduli_along_x_y_z_GPa": [111, 114, 127], "linear_compressibilities_along_x_y_z_per_TPa": [2.9, 4.19, 2.86], "longitudinal_sound_speed_km_per_s": 6.05, "transverse_sound_speed_km_per_s": 3.05, "mean_sound_speed_km_per_s": 3.42, "debye_temperature_K": 419, "minimum_lattice_thermal_conductivity_W_per_m_K": 1.1}, "structure": {"cell": {"a": 10.615, "b": 3.788, "c": 10.026}, "sites": [["Ca", "4c", 0.0764, 0.25, 0.1904], ["La", "4c", 0.1293, 0.25, 0.5802], ["B", "4c", 0.1875, 0.25, 0.872], ["O", "4c", 0.0621, 0.25, 0.8327], ["O", "4c", 0.2179, 0.25, 0.0065], ["O", "4c", 0.2813, 0.25, 0.7746], ["O", "4c", 0.4938, 0.25, 0.1072]], "relaxed_in": "r²SCAN", "starting_structure": "a guess, made by putting other elements into another crystal's structure, and relaxing or resizing it with learned potentials"}, "ground_state": {"method": "r²SCAN", "program": "dft", "energy_above_hull_meV_per_atom": 29, "magnetic_order": "none"}, "run_times": {"this_property": ["r²SCAN relaxation in a fixed cell for the elastic constants, 7 runs (28 atoms, 60 k-points): from 15 s (3 steps) to 30 s (6 steps) on 16 vCPUs (AMD EPYC), summing to 2.8 min."]}}